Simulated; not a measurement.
{"series": "Pt clusters on bare β-Si₃N₄(0001)", "what_changes": "the number of atoms", "about": "These values are gathered from the members' own records, and the series may have further members that aren't given here. A pair of members is compared in the methods that have both. The methods disagree on it if two put it in opposite orders, each by more than any stated margin, and it's otherwise too close to tell if one is within that margin. Signs are counted likewise. A percentage is null where the mean size is within the margin. Agreement between methods doesn't show that they're right.", "quantities": [{"quantity": "heaped less flat, for the whole cluster (positive if flat is lower), in eV", "methods_and_checks": ["Slab DFT in our DFT code, on the lowest flat and heaped clusters that a search with learned potentials and DFT found. Each semilocal method relaxed those, and any hybrid's or VASP's values are single points. A positive binding is a gain. One that breaks or much stretches a bond of the slab counts as reacted, and is used only where no other was found, or where most clusters react. A cluster is heaped if an atom sits on top of others, or stands over 1.2 Å above one and clearly further from the slab, so an upright one counts. Any other is called flat, and can be tilted, puckered or even three-dimensional. Either may be a saddle. This method missed our own marks against measurements. In r²SCAN+rVV10, dimers' binding on metals had a median error of 47% (0.09 eV; always guessing the measured median gives 34%), too strong in 6 of 14, with the right sign in 10 of 11 changes over 0.1 eV. Lone atoms' binding, nearly all on metals, had a median error of 26% (0.53 eV; always guessing the measured median gives 15%), too strong in 21 of 26, with the right sign in 48 of 62 changes over 0.1 eV. Whether the flat cluster of six is the lower gave the observed wetting in 50 of 59 pairs, and wrongly said 'wets' in 9 and 'does not wet' in 0, while guessing that metals alone are wetted gets 50. No nitride, silica or passivated face was among these. The search can miss a form's lowest cluster, and the slab, its mesh or a sheet's cell can be too small. A search of twice the effort from another seed, on 25 random pairs whose surface mostly stays intact, ended over 0.1 eV lower for 8 of 129 structures and as much higher for 1 (by at most 1.2 eV, or 11% of that one's binding against free atoms). It found 6 forms that the first hadn't, and missed 3. With a denser mesh (and a metal one layer thicker) or a wider sheet, the binding per atom of 12 clusters of four against free atoms moved by at most 0.09 eV (2%). Heaped less flat moved by at most 0.11 eV (10% of its mean size), but for one case whose new search missed the lowest heap, by 2.0 eV."], "members": [{"member": "2 atoms", "note": "Its own record lists doubts.", "r²SCAN+rVV10": 3.75, "HSE06+D3(BJ)": 3.84}, {"member": "4 atoms", "note": "Its own record lists doubts.", "r²SCAN+rVV10": 0.59, "PBEsol": 0.67, "rev-vdW-DF2": 0.63, "HSE06+D3(BJ)": 1.01}, {"member": "5 atoms", "note": "Its own record lists doubts.", "r²SCAN+rVV10": 0.72, "PBEsol": 0.87, "rev-vdW-DF2": 0.91}, {"member": "6 atoms", "note": "Its flat form's atoms differ in height by 1.2 Å, so that form isn't a level layer. Its own record lists doubts.", "r²SCAN+rVV10": 1.14, "PBEsol": 1.08, "rev-vdW-DF2": 1.15, "HSE06+D3(BJ)": 1.43}], "agreement": {"margin": 0.05, "all methods": {"on_each_member's_sign": {"agree": 4, "disagree": 0}, "on_each_pair's_order": {"agree": 5, "disagree": 0}}, "HSE06+D3(BJ) against r²SCAN+rVV10": {"on_each_member's_sign": {"agree": 3, "disagree": 0}, "on_each_pair's_order": {"agree": 3, "disagree": 0}, "mean_difference": 0.267, "mean_absolute_difference_as_percent_of_the_mean_size": 14.6, "mean_absolute_difference_in_changes_between_members_as_percent_of_their_mean_size": 10.4}, "PBEsol against r²SCAN+rVV10": {"on_each_member's_sign": {"agree": 3, "disagree": 0}, "on_each_pair's_order": {"agree": 3, "disagree": 0}, "mean_difference": 0.0567, "mean_absolute_difference_as_percent_of_the_mean_size": 11.8, "mean_absolute_difference_in_changes_between_members_as_percent_of_their_mean_size": 38.2}, "rev-vdW-DF2 against r²SCAN+rVV10": {"on_each_member's_sign": {"agree": 3, "disagree": 0}, "on_each_pair's_order": {"agree": 3, "disagree": 0}, "mean_difference": 0.08, "mean_absolute_difference_as_percent_of_the_mean_size": 9.8, "mean_absolute_difference_in_changes_between_members_as_percent_of_their_mean_size": 32.7}}}, {"quantity": "binding of the last atom, against a lone adatom, in eV", "methods_and_checks": ["Slab DFT in our DFT code, on the lowest flat and heaped clusters that a search with learned potentials and DFT found. Each semilocal method relaxed those, and any hybrid's or VASP's values are single points. A positive binding is a gain. One that breaks or much stretches a bond of the slab counts as reacted, and is used only where no other was found, or where most clusters react. A cluster is heaped if an atom sits on top of others, or stands over 1.2 Å above one and clearly further from the slab, so an upright one counts. Any other is called flat, and can be tilted, puckered or even three-dimensional. Either may be a saddle. This method missed our own marks against measurements. In r²SCAN+rVV10, dimers' binding on metals had a median error of 47% (0.09 eV; always guessing the measured median gives 34%), too strong in 6 of 14, with the right sign in 10 of 11 changes over 0.1 eV. Lone atoms' binding, nearly all on metals, had a median error of 26% (0.53 eV; always guessing the measured median gives 15%), too strong in 21 of 26, with the right sign in 48 of 62 changes over 0.1 eV. Whether the flat cluster of six is the lower gave the observed wetting in 50 of 59 pairs, and wrongly said 'wets' in 9 and 'does not wet' in 0, while guessing that metals alone are wetted gets 50. No nitride, silica or passivated face was among these. The search can miss a form's lowest cluster, and the slab, its mesh or a sheet's cell can be too small. A search of twice the effort from another seed, on 25 random pairs whose surface mostly stays intact, ended over 0.1 eV lower for 8 of 129 structures and as much higher for 1 (by at most 1.2 eV, or 11% of that one's binding against free atoms). It found 6 forms that the first hadn't, and missed 3. With a denser mesh (and a metal one layer thicker) or a wider sheet, the binding per atom of 12 clusters of four against free atoms moved by at most 0.09 eV (2%). Heaped less flat moved by at most 0.11 eV (10% of its mean size), but for one case whose new search missed the lowest heap, by 2.0 eV."], "members": [{"member": "2 atoms", "note": "Its own record lists doubts.", "r²SCAN+rVV10": 0.45, "PBEsol": 0.18, "rev-vdW-DF2": 0.37, "HSE06+D3(BJ)": 0.41}, {"member": "3 atoms", "note": "Its own record lists doubts.", "r²SCAN+rVV10": 0.41, "PBEsol": -0.02, "rev-vdW-DF2": 0.23}, {"member": "4 atoms", "note": "Its own record lists doubts.", "r²SCAN+rVV10": -0.45, "PBEsol": -0.47, "rev-vdW-DF2": -0.41}, {"member": "5 atoms", "note": "Its own record lists doubts.", "r²SCAN+rVV10": -0.27, "PBEsol": -0.3, "rev-vdW-DF2": -0.22}, {"member": "6 atoms", "note": "Its flat form's atoms differ in height by 1.2 Å, so that form isn't a level layer. Its own record lists doubts.", "r²SCAN+rVV10": 0.17, "PBEsol": -0.12, "rev-vdW-DF2": 0.02}], "agreement": {"margin": 0.05, "all methods": {"on_each_member's_sign": {"agree": 3, "disagree": 1, "too_close_to_tell": 1}, "on_each_pair's_order": {"agree": 9, "disagree": 0, "too_close_to_tell": 1}}, "PBEsol against r²SCAN+rVV10": {"on_each_member's_sign": {"agree": 3, "disagree": 1, "too_close_to_tell": 1}, "on_each_pair's_order": {"agree": 9, "disagree": 0, "too_close_to_tell": 1}, "mean_difference": -0.208, "mean_absolute_difference_as_percent_of_the_mean_size": 59.4, "mean_absolute_difference_in_changes_between_members_as_percent_of_their_mean_size": 43.5}, "rev-vdW-DF2 against r²SCAN+rVV10": {"on_each_member's_sign": {"agree": 4, "disagree": 0, "too_close_to_tell": 1}, "on_each_pair's_order": {"agree": 9, "disagree": 0, "too_close_to_tell": 1}, "mean_difference": -0.064, "mean_absolute_difference_as_percent_of_the_mean_size": 28.6, "mean_absolute_difference_in_changes_between_members_as_percent_of_their_mean_size": 26.2}}}, {"quantity": "energy per atom over the bulk metal, in eV", "methods_and_checks": ["Slab DFT in our DFT code, on the lowest flat and heaped clusters that a search with learned potentials and DFT found. Each semilocal method relaxed those, and any hybrid's or VASP's values are single points. A positive binding is a gain. One that breaks or much stretches a bond of the slab counts as reacted, and is used only where no other was found, or where most clusters react. A cluster is heaped if an atom sits on top of others, or stands over 1.2 Å above one and clearly further from the slab, so an upright one counts. Any other is called flat, and can be tilted, puckered or even three-dimensional. Either may be a saddle. This method missed our own marks against measurements. In r²SCAN+rVV10, dimers' binding on metals had a median error of 47% (0.09 eV; always guessing the measured median gives 34%), too strong in 6 of 14, with the right sign in 10 of 11 changes over 0.1 eV. Lone atoms' binding, nearly all on metals, had a median error of 26% (0.53 eV; always guessing the measured median gives 15%), too strong in 21 of 26, with the right sign in 48 of 62 changes over 0.1 eV. Whether the flat cluster of six is the lower gave the observed wetting in 50 of 59 pairs, and wrongly said 'wets' in 9 and 'does not wet' in 0, while guessing that metals alone are wetted gets 50. No nitride, silica or passivated face was among these. The search can miss a form's lowest cluster, and the slab, its mesh or a sheet's cell can be too small. A search of twice the effort from another seed, on 25 random pairs whose surface mostly stays intact, ended over 0.1 eV lower for 8 of 129 structures and as much higher for 1 (by at most 1.2 eV, or 11% of that one's binding against free atoms). It found 6 forms that the first hadn't, and missed 3. With a denser mesh (and a metal one layer thicker) or a wider sheet, the binding per atom of 12 clusters of four against free atoms moved by at most 0.09 eV (2%). Heaped less flat moved by at most 0.11 eV (10% of its mean size), but for one case whose new search missed the lowest heap, by 2.0 eV."], "members": [{"member": "2 atoms", "note": "Its own record lists doubts.", "r²SCAN+rVV10": 0.29, "PBEsol": 0.24, "rev-vdW-DF2": 0.19}, {"member": "3 atoms", "note": "Its own record lists doubts.", "r²SCAN+rVV10": 0.23, "PBEsol": 0.27, "rev-vdW-DF2": 0.17}, {"member": "4 atoms", "note": "Its own record lists doubts.", "r²SCAN+rVV10": 0.42, "PBEsol": 0.4, "rev-vdW-DF2": 0.32}, {"member": "5 atoms", "note": "Its own record lists doubts.", "r²SCAN+rVV10": 0.49, "PBEsol": 0.45, "rev-vdW-DF2": 0.38}, {"member": "6 atoms", "note": "Its flat form's atoms differ in height by 1.2 Å, so that form isn't a level layer. Its own record lists doubts.", "r²SCAN+rVV10": 0.47, "PBEsol": 0.45, "rev-vdW-DF2": 0.37}], "agreement": {"margin": 0.04, "all methods": {"on_each_member's_sign": {"agree": 5, "disagree": 0}, "on_each_pair's_order": {"agree": 8, "disagree": 0, "too_close_to_tell": 2}}, "PBEsol against r²SCAN+rVV10": {"on_each_member's_sign": {"agree": 5, "disagree": 0}, "on_each_pair's_order": {"agree": 8, "disagree": 0, "too_close_to_tell": 2}, "mean_difference": -0.018, "mean_absolute_difference_as_percent_of_the_mean_size": 8.9, "mean_absolute_difference_in_changes_between_members_as_percent_of_their_mean_size": 28.6}, "rev-vdW-DF2 against r²SCAN+rVV10": {"on_each_member's_sign": {"agree": 5, "disagree": 0}, "on_each_pair's_order": {"agree": 8, "disagree": 0, "too_close_to_tell": 2}, "mean_difference": -0.094, "mean_absolute_difference_as_percent_of_the_mean_size": 24.7, "mean_absolute_difference_in_changes_between_members_as_percent_of_their_mean_size": 14.3}}}]}